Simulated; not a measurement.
{"material": "P6₃/mmc YCuO₂(10-10) on P6₃mc InN(10-10)", "family": "junctions of semiconductors and insulators", "design": {"substrate": "InN", "film": "YCuO2", "fit": 1}, "method": "One abrupt interface between two stoichiometric slabs in vacuum, at 0 K, with the film strained to the substrate. Indices are on the axes of each space group's standard setting. Each crystal was relaxed beforehand in r²SCAN+rVV10 in VASP. The learned potential PET-MAD ranked its faces and endings, and with D3 chose the arrangement, and but for magnetic metals and some other magnets set the film's thinning and inner displacements and each slab's far face, which DFT holds as they are. r²SCAN+rVV10 in our DFT code (PAW, 480 eV, dipole correction) relaxed up to 6 Å on each side of the interface, and the same atoms of each slab alone, for up to three pairs of endings. The values are those of the pair with the highest work of separation less the cost of its two cuts, which is the potential's less what the bare slabs gain in DFT. Band edges are those of the unstrained bulk crystals in HSE06, plus any spin–orbit shift from r²SCAN in VASP, lined up by the atoms' potentials in each slab's middle, and followed to the interface along any field there.", "check_against_measurements": {"summary": "The valence offsets were compared with published measurements on 103 pairs, whatever face was measured, and the conduction offsets on 40, many of them derived from measured gaps. They were 0.91 and 0.93 eV off (root mean square). Half of the valence offsets were within 0.38 eV, but 19 missed by over 1 eV, and the worst by 3.9 eV. Sorted afterwards, those with a face that is said to be made neutral by a partly filled plane, or with a warning of a field, did no better than predicting no change, and those with a gap of over 6 eV were about 1.2 eV off. The work and the dipole are unchecked. About a fifth of the library was added after this comparison: most of its magnets, ordered alloys and semimetals, every crystal of over 24 atoms, and those with Pr, Nd or a noble gas.", "properties": {"valence offset": {"bar": "missed, with a mean error in a change of 0.92 eV, against a bar of 0.35 and 1.76 for predicting no change", "least_change_taken_as_resolved": "0.95 eV"}, "conduction offset": {"bar": "missed, with a mean error in a change of 0.70 eV, against a bar of 0.35 and 1.42 for predicting no change", "least_change_taken_as_resolved": "0.95 eV"}}}, "warnings": ["Nothing tests how far the two crystals would react in time, or whether this interface could be grown. Other faces, endings or oxygen contents can give very different values."], "caution": "Some of these results are doubtful; see the notes after them.", "substrate": {"formula": "InN", "space_group": "P6_3mc", "lattice_lengths_A": [3.54, 3.54, 5.723], "face": "(10-10)", "cells_in_the_ending": 1, "outer_planes_before_relaxing": "InN, InN at 1.0 Å", "on_the_relaxed_bare_face": "each element's outermost atom lies at a depth of 0.0 Å for N and 0.3 Å for In", "hse06_gap_eV": 0.68, "r2scan_rvv10_gap_without_spin_orbit_coupling_eV": 0.04, "spin_orbit_coupling_included": true, "bare_ionisation_energy_eV": 5.9, "bare_electron_affinity_eV": 5.21}, "film": {"formula": "YCuO2", "space_group": "P6_3/mmc", "lattice_lengths_A": [3.519, 3.519, 11.347], "face": "(10-10)", "cells_in_the_ending": 1, "outer_planes_before_relaxing": "CuO₂, Y₂ at 1.0 Å, CuO₂ at 2.0 Å", "on_the_relaxed_bare_face": "each element's outermost atom lies at a depth of 0.0 Å for O, 0.0 Å for Cu and 0.9 Å for Y", "note": "The lattice lengths are the unstrained crystal's, and the bare levels the strained film's.", "hse06_gap_eV": 3.93, "r2scan_rvv10_gap_without_spin_orbit_coupling_eV": 2.94, "spin_orbit_coupling_included": true, "bare_ionisation_energy_eV": 5.68, "bare_electron_affinity_eV": 1.75}, "fit": "1 cell of YCuO₂(10-10) on 2 of InN(10-10), with [1-210] along [1-210], in 40.5 Å² and 112 atoms; the film is strained by +0.9% and +0.6% in the plane and −0.7% along its normal", "values": {"valence_offset_eV": 0.35, "conduction_offset_eV": 3.59, "work_of_separation_J_per_m2": 1.33, "shortest_distance_across_A": 2.4, "interface_dipole_eV": 0.13, "alignment": "staggered (type II), with the lower conduction edge in InN and the higher valence edge in YCuO₂"}, "standard_errors": {"valence_offset_eV": 0.2, "conduction_offset_eV": 0.2, "interface_dipole_eV": 0.2}, "definitions": {"valence_offset_eV": "The film's valence edge less the substrate's.", "conduction_offset_eV": "The film's conduction edge less the substrate's.", "work_of_separation_J_per_m2": "The energy to part the interface into two relaxed slabs, with the film still strained.", "shortest_distance_across_A": "The shortest distance between an atom of the substrate and one of the film.", "interface_dipole_eV": "How far joining raises the film's levels against the substrate's, from where a common vacuum level puts them.", "standard_errors": "Rough allowances for tied endings, a field in a slab, charge in r²SCAN's bands or a semimetal's gap on the k-mesh. They aren't statistical, and leave out the method's own error."}, "search": ["the learned potential PET-MAD, with D3's dispersion, relaxed 32 placings, and has a work of separation of 1.29 J/m² for this one", "InN ends, before relaxing and in one cell of its face, in InN, InN at 1.0 Å", "YCuO₂ ends, before relaxing and in one cell of its face, in CuO₂, Y₂ at 1.0 Å, CuO₂ at 2.0 Å"], "other_endings": [], "bonding": "shortest distance across 2.40 Å (Y–N, the film's atom first); contacts within 1.17 times their covalent radii and 0.7 Å of both atoms' shortest: Y–N 4.9 per nm² at 2.40–2.43 Å, Cu–In 4.9 per nm² at 2.80 Å", "structure": {"cell_A": [[3.54, 0.0, 0.0], [0.0, 11.446, 0.0], [0.0, 0.0, 56.0]], "symbols": "In N In N In N In N In N In N In N In N In N In N In N In N In N In N In N In N In N In N In N In N In N In N In N In N In N In N In N In N In N In N In N In N Cu O O Y Y Cu O O Cu O O Y Y Cu O O Cu O O Y Y Cu O O Cu O O Y Y Cu O O Cu O O Y Y Cu O O Cu O O Y Y Cu O O", "substrate_atoms": 64, "positions_from_the_learned_potential_A": [[1.77, 11.27, 7.85], [1.77, 3.54, 7.56], [3.54, 2.88, 8.5], [3.54, 0.72, 8.58], [3.54, 11.44, 10.68], [3.54, 3.56, 10.61], [1.77, 2.89, 11.63], [1.77, 0.71, 11.64], [1.77, 0.01, 13.69], [1.77, 3.57, 13.69], [0.0, 2.87, 14.71], [0.0, 0.7, 14.71], [3.54, 0.01, 16.75], [3.54, 3.57, 16.75], [1.77, 2.87, 17.77], [1.77, 0.7, 17.77], [1.77, 0.01, 19.82], [1.77, 3.57, 19.82], [0.0, 2.87, 20.84], [0.0, 0.7, 20.84], [3.54, 0.01, 22.88], [3.54, 3.57, 22.88], [1.77, 2.87, 23.91], [1.77, 0.7, 23.91], [1.77, 0.03, 25.94], [1.77, 3.59, 25.94], [0.0, 2.9, 26.92], [0.0, 0.74, 26.94], [0.0, 0.08, 28.98], [0.0, 3.54, 29.0], [1.78, 2.71, 29.92], [1.77, 0.58, 30.04], [1.77, 5.55, 7.85], [1.77, 9.26, 7.56], [3.54, 8.6, 8.5], [3.54, 6.45, 8.58], [3.54, 5.71, 10.68], [3.54, 9.28, 10.61], [1.77, 8.61, 11.63], [1.77, 6.44, 11.64], [1.77, 5.73, 13.69], [1.77, 9.29, 13.69], [0.0, 8.6, 14.71], [0.0, 6.43, 14.71], [3.54, 5.73, 16.75], [3.54, 9.29, 16.75], [1.77, 8.6, 17.77], [1.77, 6.43, 17.77], [1.77, 5.73, 19.82], [1.77, 9.29, 19.82], [0.0, 8.6, 20.84], [0.0, 6.43, 20.84], [3.54, 5.73, 22.88], [3.54, 9.29, 22.88], [1.77, 8.6, 23.91], [1.77, 6.43, 23.91], [1.77, 5.75, 25.98], [1.77, 9.3, 25.95], [0.0, 8.54, 26.87], [0.0, 6.39, 27.07], [3.54, 5.71, 29.23], [0.0, 9.38, 28.91], [1.77, 8.58, 29.65], [1.77, 6.6, 30.08], [1.77, 8.77, 48.39], [1.76, 10.58, 48.43], [1.77, 6.97, 48.44], [3.53, 0.0, 47.54], [0.0, 6.1, 47.54], [1.77, 3.05, 46.49], [1.77, 1.23, 46.58], [1.78, 4.86, 46.58], [3.54, 8.77, 45.53], [3.54, 10.59, 45.51], [0.0, 6.95, 45.51], [1.77, 0.23, 44.54], [1.77, 5.87, 44.54], [3.54, 3.05, 43.54], [3.54, 1.24, 43.54], [0.0, 4.86, 43.54], [1.77, 8.77, 42.52], [1.77, 10.59, 42.52], [1.77, 6.96, 42.52], [3.54, 0.19, 41.52], [0.0, 5.91, 41.52], [1.77, 3.05, 40.51], [1.77, 1.24, 40.51], [1.77, 4.86, 40.51], [3.54, 8.77, 39.5], [3.54, 10.59, 39.49], [0.0, 6.96, 39.49], [1.77, 0.19, 38.49], [1.77, 5.91, 38.49], [3.54, 3.05, 37.49], [3.54, 1.24, 37.49], [0.0, 4.86, 37.49], [1.77, 8.77, 36.5], [1.77, 10.58, 36.49], [1.77, 6.95, 36.48], [3.54, 0.19, 35.46], [0.0, 5.91, 35.45], [1.77, 3.09, 34.49], [1.77, 1.27, 34.59], [1.77, 4.92, 34.43], [3.54, 8.85, 33.46], [0.0, 10.63, 33.39], [3.54, 7.06, 33.5], [1.77, 0.36, 32.46], [1.77, 6.08, 32.41], [3.54, 3.31, 32.09], [0.0, 1.57, 32.2], [3.54, 5.02, 31.66]], "relaxed_positions_A": [[1.77, 11.27, 7.85], [1.77, 3.54, 7.56], [3.54, 2.88, 8.5], [3.54, 0.72, 8.58], [3.54, 11.44, 10.68], [3.54, 3.56, 10.61], [1.77, 2.89, 11.63], [1.77, 0.71, 11.64], [1.77, 0.01, 13.69], [1.77, 3.57, 13.69], [0.0, 2.87, 14.71], [0.0, 0.7, 14.71], [3.54, 0.01, 16.75], [3.54, 3.57, 16.75], [1.77, 2.87, 17.77], [1.77, 0.7, 17.77], [1.77, 0.01, 19.82], [1.77, 3.57, 19.82], [0.0, 2.87, 20.84], [0.0, 0.7, 20.84], [3.54, 0.01, 22.88], [3.54, 3.57, 22.88], [1.77, 2.87, 23.91], [1.77, 0.7, 23.91], [1.77, 0.03, 25.94], [1.77, 3.59, 25.93], [0.0, 2.91, 26.94], [0.0, 0.74, 26.92], [0.0, 0.1, 28.98], [0.0, 3.54, 29.0], [1.77, 2.74, 29.99], [1.77, 0.6, 30.02], [1.77, 5.55, 7.85], [1.77, 9.26, 7.56], [3.54, 8.6, 8.5], [3.54, 6.45, 8.58], [3.54, 5.71, 10.68], [3.54, 9.28, 10.61], [1.77, 8.61, 11.63], [1.77, 6.44, 11.64], [1.77, 5.73, 13.69], [1.77, 9.29, 13.69], [0.0, 8.6, 14.71], [0.0, 6.43, 14.71], [3.54, 5.73, 16.75], [3.54, 9.29, 16.75], [1.77, 8.6, 17.77], [1.77, 6.43, 17.77], [1.77, 5.73, 19.82], [1.77, 9.29, 19.82], [0.0, 8.6, 20.84], [0.0, 6.43, 20.84], [3.54, 5.73, 22.88], [3.54, 9.29, 22.88], [1.77, 8.6, 23.91], [1.77, 6.43, 23.91], [1.77, 5.75, 25.99], [1.77, 9.3, 25.95], [0.0, 8.54, 26.9], [0.0, 6.39, 27.06], [3.54, 5.72, 29.24], [0.0, 9.4, 28.92], [1.77, 8.62, 29.72], [1.77, 6.61, 30.07], [1.77, 8.76, 48.38], [1.76, 10.56, 48.42], [1.77, 6.96, 48.42], [3.54, -0.01, 47.53], [0.0, 6.08, 47.53], [1.77, 3.04, 46.47], [1.77, 1.22, 46.57], [1.78, 4.85, 46.57], [3.54, 8.76, 45.52], [3.54, 10.58, 45.5], [0.0, 6.94, 45.5], [1.77, 0.22, 44.53], [1.77, 5.86, 44.53], [3.54, 3.04, 43.52], [3.54, 1.22, 43.52], [0.0, 4.85, 43.52], [1.77, 8.76, 42.51], [1.77, 10.58, 42.51], [1.77, 6.95, 42.5], [3.54, 0.18, 41.5], [0.0, 5.9, 41.5], [1.77, 3.04, 40.5], [1.77, 1.22, 40.5], [1.77, 4.85, 40.5], [3.54, 8.76, 39.48], [3.54, 10.58, 39.48], [0.0, 6.95, 39.48], [1.77, 0.18, 38.48], [1.77, 5.9, 38.48], [3.54, 3.04, 37.47], [3.54, 1.22, 37.48], [0.0, 4.85, 37.47], [1.77, 8.76, 36.48], [1.77, 10.57, 36.47], [1.77, 6.94, 36.46], [3.54, 0.19, 35.45], [0.0, 5.9, 35.45], [1.77, 3.09, 34.46], [1.77, 1.26, 34.57], [1.77, 4.91, 34.41], [3.54, 8.85, 33.41], [-0.0, 10.62, 33.37], [3.54, 7.07, 33.5], [1.77, 0.35, 32.44], [1.77, 6.08, 32.41], [3.54, 3.3, 32.09], [-0.0, 1.56, 32.17], [3.54, 5.0, 31.66]], "largest_force_eV_per_A": 0.044}, "notes_on_the_results": {"warnings": ["r²SCAN all but closes InN's gap, so its edges are less sure.", "In r²SCAN's narrower gaps the two crystals' bands overlap, so charge that passes between them may make the offsets too small."]}, "run_times": ["structure search with the learned potential PET-MAD and D3 (112 atoms): 160 s on 16 vCPUs (Intel Xeon).", "r²SCAN+rVV10 potentials and edges of a bulk crystal in our DFT code, 2 runs (4 to 8 atoms): 4 to 6 s each on 16 vCPUs (AMD EPYC).", "HSE06 band edges of a bulk crystal in our DFT code, 2 runs (4 to 8 atoms): 6 to 12 s each on 16 vCPUs (AMD EPYC).", "r²SCAN+rVV10 relaxation of a slab in our DFT code, 3 runs (48 to 112 atoms): 48 to 285 s each on 16 vCPUs (AMD EPYC).", "r²SCAN+rVV10 single point of a slab in our DFT code, 3 runs (48 to 112 atoms): 20 to 98 s each on 16 vCPUs (AMD EPYC)."]}